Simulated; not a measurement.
{"property": "binding of a point defect to a dislocation", "host": "Ir", "host_structure": "fcc", "dislocation": "1/2⟨110⟩ edge dislocation", "burgers_vector": "1/2⟨110⟩, 2.71 Å long", "line": "⟨112⟩", "glide_plane": "{111}", "defect": "Pt in place of Ir", "series": ["Substitutes for Ir, and its vacancy, at the 1/2⟨110⟩ edge dislocation in Ir, by defect", "Pt in place of Ir at the dislocations of Ir, by dislocation", "Substitutional Pt at the 1/2⟨110⟩ edge dislocation in fcc elements, by host"], "definition": "The defect's energy in the perfect crystal less that at its best place found at the core, each over the same cell without it, so that a positive value means attraction. The defect is defined by the atoms added and removed, and may take any shape.", "cell": "A periodic cell of 744 atoms, 9.4 Å long along the line, has two straight dislocations of opposite sign. Each lies 24 Å from the nearest other, and the cell was strained to cancel its mean normal stresses across the line, which leaves shear stresses of up to 1.7 GPa. Like dislocations repeat every 42 Å on a glide plane, which makes a split or spread core narrower than a lone one. One dislocation takes the defect.", "method": "Plane-wave PAW DFT in our DFT code, at 0 K, with no vibrations or spin–orbit coupling. Every run has a cutoff of 330 eV (the middle of its fade, and below the program's default for many elements), with our DFT code's larger frozen core for Ir, and Gaussian smearing of 0.25 eV. PBEsol relaxed the structures, at its own lattice. The values in r²SCAN and RPBE are single points on those, scaled to each one's own volume. Each supercell's energy follows our DFT code's search for lower electronic states, magnetic ones included. The reference is a perfect supercell of 288 atoms with the same length along the line. Forces are under 0.02 eV/Å, with the atoms over 11 Å across the line from the defect held, on a 1×1×2 k-mesh that is shifted by a quarter step. Half-shifted meshes of 2×2×7 and 3×3×7 in the two cells, run from the same moments with no new search, change PBEsol's binding by -0.01 eV, which is added to each method's value. They also decide between places within 0.08 eV.", "search": "At the core the learned potential PET-MAD made 47 relaxations, from unlike sites and from random leaps. DFT relaxed 5 structures: the lowest of those and some sites picked for their strain or bonding. The perfect crystal was searched likewise, with 1 in DFT.", "known_errors": "This kind of calculation narrowly missed its check against measurements. r²SCAN gave 9 of 13 bindings within a factor of 1.5 (median error 18%), while H in Al, N in Fe, O in Ta and Ag in Al were 36 to 70% too weak. Differences between like cases had 13 of 16 signs right, but a median error of 53%, where 50% was allowed. That covers only the hosts Al, Fe, Ni, Cu, Ag, Ta and W. In a test with embedded-atom potentials, this cell bound a vacancy 16% more strongly in Al and 26% more strongly in Cu than a cell over twice as wide. In 5 DFT repeats, a line at least half as long again changed the binding by 0.015 eV (3%) on average. In 11 random cases, a search twice as wide and from another seed changed none by over 0.03 eV (3%). On nine bindings in Al, Cu, Mo and W, eight of them in smaller cells, r²SCAN in VASP differed by 0.012 eV (2%) on average, and by at most 0.035 eV (9%). On 27 in Al, Nb and Ta it differed by 0.029 eV (4%) on average, and most for Fe, whose moments differed too: by 0.12 eV (14%) in Ta, and by 0.23 eV in Nb, where our DFT code found no binding. In 58 tests of r²SCAN, PBEsol and RPBE on small cells, these settings gave forces within 0.5% of those at 600 eV with the default cores.", "binding_energy_eV": {"PBEsol": 0.34, "r²SCAN": 0.39, "RPBE": 0.36}, "agreement": "All find attraction. They span 0.05 eV, or 14% of their mean size.", "by_place": {"about": "PBEsol's binding at each unlike place that it relaxed, on the relaxations' mesh, plus the finer meshes' change of the best place's binding. So the other rows can be 0.1 eV off.", "columns": ["x from the core's middle (Å)", "y", "the clean site's volume (% over the crystal's)", "nearest atoms", "binding (eV)"], "rows": [[-3.2, 1.3, 8.3, "13 Ir at 2.64–3.26 Å", 0.34], [4.3, 1.3, 8.1, "13 Ir at 2.65–3.22 Å", 0.33], [-4.0, -0.9, -2.1, "11 Ir at 2.57–2.78 Å", 0.11], [18.2, -0.3, 0.0, "12 Ir at 2.72–2.74 Å", -0.01, "between the dislocations"], [3.7, -3.2, -3.4, "12 Ir at 2.62–2.77 Å", -0.08]]}, "structures_in_PBEsol": {"about": "Of the main states. Atoms are given in Å from the guest, with z along the line, and at the core y normal to {111}. The crystal's nearest neighbours are 2.71 Å apart. A Löwdin charge depends on its basis, and suits only a comparison of the two places.", "clean_core": {"atoms_unlike_the_crystal's_by_common_neighbour_analysis_in_4.69_ang_of_line": {"hcp": 8, "other": 9}}, "at_the_core": {"ang_from_the_core's_middle": 3.5, "side": "away from the extra half-plane (stretched)", "clean_site's_Voronoi_volume_percent_over_the_crystal's": 8.3, "nearest_atoms": "13 Ir at 2.64–3.26 Å", "ang_off_its_site": 0.08, "host_atoms_that_moved_over_0.3_bonds": 0, "Lowdin_charge_e": 0.25, "moment_added_to_the_cell_muB": 0.0, "atoms": ["Pt 0.00 0.00 0.00", "Ir 0.46 -2.32 -1.17", "Ir -1.42 2.19 0.62", "Ir 1.59 2.11 0.69", "Ir -0.83 -2.30 1.22", "Ir 0.04 2.12 -1.72", "Ir -1.54 0.02 2.26", "Ir 1.61 -0.02 -2.25", "Ir 1.60 -0.03 2.45", "Ir -1.58 0.02 -2.47", "Ir -3.01 0.08 -0.17", "Ir 3.09 -0.03 0.09", "Ir 1.74 -2.29 1.15", "Ir -2.11 -2.22 -1.10", "Ir 0.05 2.10 2.98", "Ir 3.02 -2.28 -1.22", "Ir -2.80 2.27 -1.74", "Ir 3.04 2.12 -1.64"]}, "in_the_perfect_crystal": {"nearest_atoms": "12 Ir at 2.73 Å", "ang_off_its_site": 0.0, "host_atoms_that_moved_over_0.3_bonds": 0, "Lowdin_charge_e": 0.3, "moment_added_to_the_cell_muB": 0.0, "atoms": ["Pt 0.00 0.00 0.00", "Ir -1.36 0.00 -2.36", "Ir 1.36 0.00 2.36", "Ir -1.36 0.00 2.36", "Ir 1.36 0.00 -2.36", "Ir 1.36 -2.23 -0.79", "Ir -1.36 2.23 0.79", "Ir 0.00 -2.23 1.57", "Ir 0.00 2.23 -1.57", "Ir 2.73 0.00 0.00", "Ir -2.73 0.00 0.00", "Ir 1.36 2.23 0.79", "Ir -1.36 -2.23 -0.79", "Ir 0.00 2.21 3.12", "Ir 0.00 -2.21 -3.12", "Ir -2.71 -2.21 1.56", "Ir 2.71 2.21 -1.56", "Ir -2.71 2.21 -1.56", "Ir 2.71 -2.21 1.56"]}}, "run_times": ["PBEsol relaxation of the host alone in the dipole's cell, with a search for lower electronic states, in our DFT code (744 atoms): 332 s on one H200.", "a search of a defect's sites and shapes, with the learned potential PET-MAD, 2 runs (288 to 744 atoms): 106 to 217 s each on 16 vCPUs (AMD EPYC).", "PBEsol relaxation of the defect in the dipole's cell, with a search for lower electronic states, in our DFT code, 5 runs (744 atoms): 299 to 350 s each on one H100.", "PBEsol single point of the host alone in the dipole's cell, on a finer mesh, in our DFT code (744 atoms): 432 s on one H100.", "PBEsol single point of the defect in the dipole's cell, on a finer mesh, in our DFT code, 2 runs (744 atoms): 671 to 695 s each on one H100.", "r²SCAN single point of the defect in the dipole's cell, with a search for lower electronic states, in our DFT code (744 atoms): 448 s on one H100.", "r²SCAN single point of the host alone in the dipole's cell, with a search for lower electronic states, in our DFT code (744 atoms): 437 s on one H100.", "RPBE single point of the defect in the dipole's cell, with a search for lower electronic states, in our DFT code (744 atoms): 259 s on one H100.", "RPBE single point of the host alone in the dipole's cell, with a search for lower electronic states, in our DFT code (744 atoms): 259 s on one H100.", "PBEsol relaxation of the host alone in the perfect supercell, with a search for lower electronic states, in our DFT code (288 atoms): 1,248 s on 16 vCPUs (AMD EPYC).", "PBEsol relaxation of the defect in the perfect supercell, with a search for lower electronic states, in our DFT code (288 atoms): 6,168 s on 16 vCPUs (Intel Xeon).", "PBEsol single point of the host alone in the perfect supercell, on a finer mesh, in our DFT code (288 atoms): 49 s on one H200.", "PBEsol single point of the defect in the perfect supercell, on a finer mesh, in our DFT code (288 atoms): 53 s on one H100.", "r²SCAN single point of the defect in the perfect supercell, with a search for lower electronic states, in our DFT code (288 atoms): 57 s on one H100.", "r²SCAN single point of the host alone in the perfect supercell, with a search for lower electronic states, in our DFT code (288 atoms): 2,017 s on 16 vCPUs (AMD EPYC).", "RPBE single point of the defect in the perfect supercell, with a search for lower electronic states, in our DFT code (288 atoms): 40 s on one H100.", "RPBE single point of the host alone in the perfect supercell, with a search for lower electronic states, in our DFT code (288 atoms): 1,355 s on 16 vCPUs (AMD EPYC)."]}